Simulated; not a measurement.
{"material": "Pnma Bi₂S₃(100) on I-42m Cu₂HgGeS₄(001)", "family": "junctions of semiconductors and insulators", "design": {"substrate": "Cu2HgGeS4", "film": "Bi2S3", "fit": 1}, "method": "One abrupt interface between two stoichiometric slabs in vacuum, at 0 K, with the film strained to the substrate. Indices are on the axes of each space group's standard setting. Each crystal was relaxed beforehand in r²SCAN+rVV10 in VASP. The learned potential PET-MAD ranked its faces and endings, and with D3 chose the arrangement, and but for magnetic metals and some other magnets set the film's thinning and inner displacements and each slab's far face, which DFT holds as they are. r²SCAN+rVV10 in our DFT code (PAW, 480 eV, dipole correction) relaxed up to 6 Å on each side of the interface, and the same atoms of each slab alone, for up to three pairs of endings. The values are those of the pair with the highest work of separation less the cost of its two cuts, which is the potential's less what the bare slabs gain in DFT. Band edges are those of the unstrained bulk crystals in HSE06, plus any spin–orbit shift, lined up by the atoms' potentials in each slab's middle, and followed to the interface along any field there. The spin–orbit shifts of Cu₂HgGeS₄ and Bi₂S₃ are HSE06's own, on that build. They're how far the whole zone's edges move, against the mean potential, when the coupling is turned on.", "check_against_measurements": {"summary": "The valence offsets were compared with published measurements on 103 pairs, whatever face was measured, and the conduction offsets on 40, many of them derived from measured gaps. They were 0.91 and 0.93 eV off (root mean square). Half of the valence offsets were within 0.38 eV, but 19 missed by over 1 eV, and the worst by 3.9 eV. Sorted afterwards, those with a face that is said to be made neutral by a partly filled plane, or with a warning of a field, did no better than predicting no change, and those with a gap of over 6 eV were about 1.2 eV off. The work and the dipole are unchecked. About a fifth of the library was added after this comparison: most of its magnets, ordered alloys and semimetals, every crystal of over 24 atoms, and those with Pr, Nd or a noble gas.", "properties": {"valence offset": {"bar": "missed, with a mean error in a change of 0.92 eV, against a bar of 0.35 and 1.76 for predicting no change", "least_change_taken_as_resolved": "0.95 eV"}, "conduction offset": {"bar": "missed, with a mean error in a change of 0.70 eV, against a bar of 0.35 and 1.42 for predicting no change", "least_change_taken_as_resolved": "0.95 eV"}}}, "known_limit": "Our DFT code often warns that a k-mesh, which is shifted off Γ, lacks the crystal's symmetry. For 107 bulk crystals with that warning, the HSE06 gaps were within 0.1 eV of VASP's. Its effect on the slabs is untested.", "warnings": ["Nothing tests how far the two crystals would react in time, or whether this interface could be grown. Other faces, endings or oxygen contents can give very different values."], "caution": "Some of these results are doubtful; see the notes after them.", "substrate": {"formula": "Cu2HgGeS4", "space_group": "I-42m", "lattice_lengths_A": [5.491, 5.491, 10.44], "face": "(001)", "cells_in_the_ending": 1, "outer_planes_before_relaxing": "Cu, S₂ at 1.2 Å, HgGe at 2.6 Å (the cut goes through a plane of Cu₂, and leaves it partly filled, with Cu)", "on_the_relaxed_bare_face": "each element's outermost atom lies at a depth of 0.0 Å for Cu, 0.1 Å for S, 1.5 Å for Hg and 1.6 Å for Ge", "hse06_gap_eV": 1.1, "r2scan_rvv10_gap_without_spin_orbit_coupling_eV": 0.31, "spin_orbit_coupling_included": true, "bare_ionisation_energy_eV": 5.5, "bare_electron_affinity_eV": 4.4}, "film": {"formula": "Bi2S3", "space_group": "Pnma", "lattice_lengths_A": [11.379, 3.986, 11.102], "face": "(100)", "cells_in_the_ending": 1, "outer_planes_before_relaxing": "S, Bi at 0.6 Å, S at 1.0 Å, S at 1.9 Å", "on_the_relaxed_bare_face": "each element's outermost atom lies at a depth of 0.0 Å for S and 0.7 Å for Bi", "note": "The lattice lengths are the unstrained crystal's, and the bare levels the strained film's.", "hse06_gap_eV": 1.47, "r2scan_rvv10_gap_without_spin_orbit_coupling_eV": 1.64, "spin_orbit_coupling_included": true, "bare_ionisation_energy_eV": 6.13, "bare_electron_affinity_eV": 4.66}, "fit": "2 cells of Bi₂S₃(100) on 3 of Cu₂HgGeS₄(001), with [010] along [110], in 90.5 Å² and 200 atoms; the film is strained by +4.9% and −2.6% in the plane and −0.5% along its normal", "values": {"valence_offset_eV": -1.09, "conduction_offset_eV": -0.73, "work_of_separation_J_per_m2": 0.38, "shortest_distance_across_A": 2.28, "interface_dipole_eV": -0.47, "alignment": "staggered (type II), with the lower conduction edge in Bi₂S₃ and the higher valence edge in Cu₂HgGeS₄"}, "standard_errors": {}, "definitions": {"valence_offset_eV": "The film's valence edge less the substrate's.", "conduction_offset_eV": "The film's conduction edge less the substrate's.", "work_of_separation_J_per_m2": "The energy to part the interface into two relaxed slabs, with the film still strained.", "shortest_distance_across_A": "The shortest distance between an atom of the substrate and one of the film.", "interface_dipole_eV": "How far joining raises the film's levels against the substrate's, from where a common vacuum level puts them."}, "search": ["the learned potential PET-MAD, with D3's dispersion, relaxed 32 placings, and has a work of separation of 0.42 J/m² for this one", "Cu₂HgGeS₄ ends, before relaxing and in one cell of its face, in Cu, S₂ at 1.2 Å, HgGe at 2.6 Å (the cut goes through a plane of Cu₂, and leaves it partly filled, with Cu)", "Bi₂S₃ ends, before relaxing and in one cell of its face, in S, Bi at 0.6 Å, S at 1.0 Å, S at 1.9 Å"], "other_endings": [], "bonding": "shortest distance across 2.28 Å (S–Cu, the film's atom first); contacts within 1.17 times their covalent radii and 0.7 Å of both atoms' shortest: S–Cu 3.3 per nm² at 2.28–2.49 Å, Bi–Cu 1.1 per nm² at 3.00 Å", "structure": {"cell_A": [[5.491, 5.491, 0.0], [-10.982, 5.491, 0.0], [0.0, 0.0, 61.44]], "symbols": "Cu S S Hg Ge S S Cu Cu S S Hg Ge S S Cu Cu S S Hg Ge S S Cu Cu S S Hg Ge S S Cu Cu S S Hg Ge S S Cu Cu S S Hg Ge S S Cu Cu S S Hg Ge S S Cu Cu S S Hg Ge S S Cu Cu S S Hg Ge S S Cu Cu S S Hg Ge S S Cu Cu S S Hg Ge S S Cu Cu S S Hg Ge S S Cu Cu S S Hg Ge S S Cu Cu S S Hg Ge S S Cu Cu S S Hg Ge S S Cu S Bi S S Bi Bi S S Bi S S Bi S S Bi Bi S S Bi S S Bi S S Bi Bi S S Bi S S Bi S S Bi Bi S S Bi S S Bi S S Bi Bi S S Bi S S Bi S S Bi Bi S S Bi S S Bi S S Bi Bi S S Bi S S Bi S S Bi Bi S S Bi S", "substrate_atoms": 120, "positions_from_the_learned_potential_A": [[-5.49, 2.76, 6.69], [-1.65, 6.93, 6.82], [-3.82, 9.56, 6.82], [-5.49, 5.49, 8.15], [-2.75, 8.24, 8.28], [-4.0, 6.99, 9.68], [-6.98, 3.99, 9.68], [-2.74, 5.49, 10.85], [-5.49, 8.23, 10.86], [-4.26, 9.75, 12.05], [-1.24, 6.73, 12.05], [-2.75, 8.24, 13.47], [-5.49, 5.49, 13.47], [-6.73, 4.26, 14.88], [-4.26, 6.73, 14.88], [-5.49, 8.24, 16.08], [-2.75, 5.49, 16.08], [-1.51, 7.0, 17.27], [-3.98, 9.47, 17.27], [-5.49, 5.49, 18.69], [-2.75, 8.24, 18.69], [-3.98, 7.0, 20.1], [-7.0, 3.98, 20.1], [-2.75, 5.49, 21.3], [-5.49, 8.24, 21.3], [-4.26, 9.75, 22.49], [-1.24, 6.73, 22.49], [-2.75, 8.24, 23.91], [-5.49, 5.49, 23.91], [-6.73, 4.26, 25.32], [-4.26, 6.73, 25.32], [-5.49, 8.23, 26.51], [-2.76, 5.47, 26.51], [-1.52, 7.02, 27.63], [-4.04, 9.52, 27.69], [-5.51, 5.51, 29.22], [-2.77, 8.25, 29.04], [-3.83, 6.89, 30.43], [-7.2, 4.12, 30.43], [-5.38, 8.09, 31.47], [-5.49, 8.25, 6.69], [-7.14, 6.93, 6.82], [1.67, 4.07, 6.82], [5.49, 5.49, 8.15], [2.75, 2.75, 8.28], [1.49, 1.5, 9.68], [-6.98, 9.48, 9.68], [-8.23, 5.49, 10.85], [0.0, 2.74, 10.86], [1.24, 4.26, 12.05], [-6.73, 6.73, 12.05], [2.75, 2.75, 13.47], [0.0, 0.0, 13.47], [4.26, 4.26, 14.88], [1.24, 1.24, 14.88], [0.0, 2.75, 16.08], [-8.24, 5.49, 16.08], [-7.0, 7.0, 17.27], [1.51, 3.98, 17.27], [0.0, 0.0, 18.69], [2.75, 2.75, 18.69], [1.51, 1.51, 20.1], [3.98, 3.98, 20.1], [-8.24, 5.49, 21.3], [-0.0, 2.75, 21.3], [1.24, 4.26, 22.49], [-6.73, 6.73, 22.49], [2.75, 2.75, 23.91], [0.0, 0.0, 23.91], [4.26, 4.26, 25.32], [1.24, 1.24, 25.32], [0.0, 2.74, 26.55], [-8.23, 5.5, 26.53], [-6.99, 7.01, 27.7], [1.54, 3.96, 27.74], [-5.46, 10.95, 29.34], [-8.16, 8.23, 29.18], [-9.29, 6.94, 30.65], [-6.97, 9.43, 30.68], [0.02, 2.76, 30.66], [0.0, 2.76, 6.69], [-1.65, 1.44, 6.82], [-3.82, 4.07, 6.82], [-0.0, 5.49, 8.15], [-2.75, 2.75, 8.28], [1.49, 6.99, 9.68], [-1.49, 3.99, 9.68], [2.75, 5.49, 10.85], [0.0, 8.23, 10.86], [-4.26, 4.26, 12.05], [-1.24, 1.24, 12.05], [-2.75, 2.75, 13.47], [-0.0, 5.49, 13.47], [-1.24, 4.26, 14.88], [1.24, 6.73, 14.88], [-5.49, 2.75, 16.08], [2.75, 5.49, 16.08], [-1.51, 1.51, 17.27], [-3.98, 3.98, 17.27], [-0.0, 5.49, 18.69], [-2.75, 2.75, 18.69], [1.51, 7.0, 20.1], [-1.51, 3.98, 20.1], [2.75, 5.49, 21.3], [-5.49, 2.75, 21.3], [-4.26, 4.26, 22.49], [-1.24, 1.24, 22.49], [-2.75, 2.75, 23.91], [-0.0, 5.49, 23.91], [-1.24, 4.26, 25.32], [1.24, 6.73, 25.32], [-5.48, 2.75, 26.48], [2.75, 5.49, 26.54], [-1.47, 1.47, 27.75], [-4.02, 3.99, 27.67], [-0.0, 5.55, 29.04], [-2.8, 2.73, 29.06], [1.49, 6.99, 30.48], [-1.63, 4.07, 30.43], [-5.58, 2.89, 31.3], [1.21, 1.57, 54.75], [-4.47, 9.99, 54.03], [-2.32, 2.35, 53.89], [-4.39, 7.16, 52.86], [-0.09, 2.87, 52.66], [-4.24, 4.26, 52.02], [-5.12, 10.65, 51.67], [-1.81, 4.59, 50.92], [-5.21, 7.98, 50.52], [-5.27, 5.3, 49.83], [0.22, 2.55, 49.08], [-2.46, 2.47, 48.44], [-4.56, 10.08, 48.03], [-2.38, 5.15, 47.21], [1.32, 1.46, 46.88], [-5.37, 5.4, 46.39], [-1.67, 1.7, 46.08], [-4.99, 7.76, 45.24], [-1.6, 4.38, 44.85], [-4.26, 4.31, 44.2], [1.23, 1.56, 43.41], [-4.34, 9.87, 42.77], [-2.23, 2.27, 42.37], [-4.41, 7.19, 41.53], [0.12, 2.65, 41.22], [-4.17, 4.2, 40.72], [-5.12, 10.65, 40.41], [-1.81, 4.59, 39.58], [-5.2, 7.96, 39.18], [-5.28, 5.3, 38.54], [0.21, 2.56, 37.74], [-2.51, 2.54, 37.14], [-4.59, 10.07, 36.64], [-2.42, 5.17, 35.92], [1.28, 1.48, 35.57], [-5.55, 5.53, 34.93], [-1.67, 1.71, 34.76], [-5.15, 7.89, 33.71], [-1.7, 4.42, 33.57], [-4.35, 4.29, 32.85], [3.95, 4.32, 54.75], [-7.21, 7.24, 54.03], [0.42, 5.09, 53.89], [-7.13, 4.42, 52.86], [2.65, 5.61, 52.66], [-1.49, 7.01, 52.02], [-7.87, 7.9, 51.67], [0.93, 7.34, 50.92], [-7.96, 5.24, 50.52], [-2.52, 8.04, 49.83], [2.96, 5.29, 49.08], [0.29, 5.22, 48.44], [-7.31, 7.33, 48.03], [0.36, 7.9, 47.21], [4.06, 4.2, 46.88], [-2.62, 8.14, 46.39], [1.08, 4.44, 46.08], [-7.73, 5.01, 45.24], [1.15, 7.13, 44.85], [-1.52, 7.05, 44.2], [3.97, 4.31, 43.41], [-7.08, 7.13, 42.77], [0.51, 5.01, 42.37], [-7.15, 4.44, 41.53], [2.87, 5.4, 41.22], [-1.42, 6.95, 40.72], [-7.87, 7.9, 40.41], [0.94, 7.33, 39.58], [-7.95, 5.22, 39.18], [-2.53, 8.04, 38.54], [2.93, 5.32, 37.75], [0.21, 5.25, 37.14], [-7.33, 7.35, 36.66], [0.31, 7.95, 36.0], [3.97, 4.27, 35.58], [-2.79, 8.31, 34.9], [1.03, 4.44, 34.74], [-7.81, 5.08, 33.75], [1.14, 7.11, 33.73], [-1.46, 7.03, 32.85]], "relaxed_positions_A": [[-5.49, 2.76, 6.69], [-1.65, 6.93, 6.82], [-3.82, 9.56, 6.82], [-5.49, 5.49, 8.15], [-2.75, 8.24, 8.28], [-4.0, 6.99, 9.68], [-6.98, 3.99, 9.68], [-2.74, 5.49, 10.85], [-5.49, 8.23, 10.86], [-4.26, 9.75, 12.05], [-1.24, 6.73, 12.05], [-2.75, 8.24, 13.47], [-5.49, 5.49, 13.47], [-6.73, 4.26, 14.88], [-4.26, 6.73, 14.88], [-5.49, 8.24, 16.08], [-2.75, 5.49, 16.08], [-1.51, 7.0, 17.27], [-3.98, 9.47, 17.27], [-5.49, 5.49, 18.69], [-2.75, 8.24, 18.69], [-3.98, 7.0, 20.1], [-7.0, 3.98, 20.1], [-2.75, 5.49, 21.3], [-5.49, 8.24, 21.3], [-4.26, 9.75, 22.49], [-1.24, 6.73, 22.49], [-2.75, 8.24, 23.91], [-5.49, 5.49, 23.91], [-6.73, 4.26, 25.32], [-4.26, 6.73, 25.32], [-5.49, 8.23, 26.51], [-2.76, 5.48, 26.5], [-1.52, 7.01, 27.65], [-4.05, 9.52, 27.7], [-5.49, 5.51, 29.2], [-2.78, 8.26, 29.04], [-3.83, 6.9, 30.46], [-7.2, 4.13, 30.44], [-5.39, 8.12, 31.46], [-5.49, 8.25, 6.69], [-7.14, 6.93, 6.82], [1.67, 4.07, 6.82], [5.49, 5.49, 8.15], [2.75, 2.75, 8.28], [1.49, 1.5, 9.68], [-6.98, 9.48, 9.68], [-8.23, 5.49, 10.85], [0.0, 2.74, 10.86], [1.24, 4.26, 12.05], [-6.73, 6.73, 12.05], [2.75, 2.75, 13.47], [0.0, 0.0, 13.47], [4.26, 4.26, 14.88], [1.24, 1.24, 14.88], [0.0, 2.75, 16.08], [-8.24, 5.49, 16.08], [-7.0, 7.0, 17.27], [1.51, 3.98, 17.27], [0.0, 0.0, 18.69], [2.75, 2.75, 18.69], [1.51, 1.51, 20.1], [3.98, 3.98, 20.1], [-8.24, 5.49, 21.3], [0.0, 2.75, 21.3], [1.24, 4.26, 22.49], [-6.73, 6.73, 22.49], [2.75, 2.75, 23.91], [0.0, 0.0, 23.91], [4.26, 4.26, 25.32], [1.24, 1.24, 25.32], [-0.0, 2.74, 26.55], [-8.24, 5.49, 26.53], [-6.99, 7.01, 27.71], [1.55, 3.96, 27.75], [-5.45, 10.95, 29.33], [-8.15, 8.24, 29.18], [-9.29, 6.95, 30.67], [-6.99, 9.45, 30.7], [0.02, 2.75, 30.69], [0.0, 2.76, 6.69], [-1.65, 1.44, 6.82], [-3.82, 4.07, 6.82], [-0.0, 5.49, 8.15], [-2.75, 2.75, 8.28], [1.49, 6.99, 9.68], [-1.49, 3.99, 9.68], [2.75, 5.49, 10.85], [0.0, 8.23, 10.86], [-4.26, 4.26, 12.05], [-1.24, 1.24, 12.05], [-2.75, 2.75, 13.47], [0.0, 5.49, 13.47], [-1.24, 4.26, 14.88], [1.24, 6.73, 14.88], [-5.49, 2.75, 16.08], [2.75, 5.49, 16.08], [-1.51, 1.51, 17.27], [-3.98, 3.98, 17.27], [0.0, 5.49, 18.69], [-2.75, 2.75, 18.69], [1.51, 7.0, 20.1], [-1.51, 3.98, 20.1], [2.75, 5.49, 21.3], [-5.49, 2.75, 21.3], [-4.26, 4.26, 22.49], [-1.24, 1.24, 22.49], [-2.75, 2.75, 23.91], [0.0, 5.49, 23.91], [-1.24, 4.26, 25.32], [1.24, 6.73, 25.32], [-5.49, 2.75, 26.49], [2.76, 5.49, 26.53], [-1.48, 1.47, 27.76], [-4.01, 3.99, 27.68], [-0.0, 5.53, 29.02], [-2.8, 2.72, 29.06], [1.5, 6.98, 30.51], [-1.63, 4.06, 30.46], [-5.57, 2.89, 31.27], [1.2, 1.56, 54.74], [-4.48, 9.98, 54.02], [-2.33, 2.34, 53.88], [-4.4, 7.15, 52.85], [-0.1, 2.86, 52.65], [-4.25, 4.25, 52.01], [-5.13, 10.63, 51.66], [-1.82, 4.58, 50.91], [-5.22, 7.97, 50.51], [-5.28, 5.28, 49.82], [0.21, 2.53, 49.06], [-2.47, 2.46, 48.42], [-4.57, 10.07, 48.02], [-2.39, 5.14, 47.2], [1.31, 1.45, 46.87], [-5.38, 5.39, 46.38], [-1.68, 1.69, 46.07], [-4.99, 7.75, 45.23], [-1.6, 4.37, 44.84], [-4.27, 4.3, 44.19], [1.22, 1.55, 43.4], [-4.35, 9.86, 42.76], [-2.24, 2.26, 42.36], [-4.42, 7.18, 41.52], [0.11, 2.64, 41.21], [-4.18, 4.19, 40.71], [-5.13, 10.64, 40.4], [-1.82, 4.58, 39.57], [-5.21, 7.95, 39.17], [-5.28, 5.28, 38.53], [0.22, 2.55, 37.76], [-2.49, 2.53, 37.11], [-4.58, 10.06, 36.68], [-2.41, 5.15, 35.93], [1.29, 1.46, 35.6], [-5.55, 5.54, 34.93], [-1.65, 1.69, 34.76], [-5.15, 7.89, 33.71], [-1.72, 4.44, 33.54], [-4.37, 4.29, 32.86], [3.94, 4.31, 54.74], [-7.22, 7.23, 54.02], [0.42, 5.08, 53.88], [-7.14, 4.41, 52.85], [2.64, 5.6, 52.65], [-1.5, 7.0, 52.01], [-7.88, 7.89, 51.66], [0.92, 7.32, 50.91], [-7.97, 5.23, 50.51], [-2.53, 8.03, 49.82], [2.95, 5.28, 49.06], [0.28, 5.2, 48.42], [-7.32, 7.32, 48.02], [0.35, 7.89, 47.2], [4.05, 4.19, 46.87], [-2.63, 8.13, 46.38], [1.07, 4.43, 46.07], [-7.74, 5.0, 45.23], [1.14, 7.12, 44.84], [-1.53, 7.04, 44.19], [3.96, 4.3, 43.4], [-7.09, 7.12, 42.76], [0.5, 5.0, 42.36], [-7.16, 4.43, 41.52], [2.86, 5.39, 41.21], [-1.43, 6.94, 40.71], [-7.88, 7.89, 40.4], [0.93, 7.32, 39.57], [-7.96, 5.21, 39.17], [-2.54, 8.03, 38.53], [2.93, 5.31, 37.76], [0.22, 5.25, 37.11], [-7.32, 7.34, 36.7], [0.33, 7.93, 36.01], [3.98, 4.26, 35.6], [-2.79, 8.29, 34.9], [1.05, 4.43, 34.74], [-7.82, 5.09, 33.77], [1.14, 7.11, 33.7], [-1.46, 7.05, 32.86]], "largest_force_eV_per_A": 0.069}, "notes_on_the_results": {"warnings": ["Cu₂HgGeS₄'s bare levels, and so the dipole, are those of its partly filled plane, and may be far from a real surface's. So may the line-up, where the crystals hardly bond.", "The comparison with measurements had no search of the whole zone, and took every spin–orbit shift from r²SCAN, so it doesn't test how the edges of Cu₂HgGeS₄ and Bi₂S₃ are found here."]}, "run_times": ["structure search with the learned potential PET-MAD and D3 (200 atoms): 386 s on 16 vCPUs (AMD EPYC).", "r²SCAN+rVV10 potentials and edges of a bulk crystal in our DFT code, 2 runs (8 to 20 atoms): 6 to 10 s each on 16 vCPUs (AMD EPYC, Intel Xeon).", "HSE06 band edges of a bulk crystal in our DFT code (8 atoms): 14 s on 16 vCPUs (AMD EPYC).", "HSE06 band edges of a bulk crystal in our DFT code (20 atoms): 10 s on 60 vCPUs (AMD EPYC).", "r²SCAN+rVV10 relaxation of a slab in our DFT code, 3 runs (80 to 200 atoms): 73 to 436 s each on 16 vCPUs (AMD EPYC).", "r²SCAN+rVV10 single point of a slab in our DFT code, 3 runs (80 to 200 atoms): 77 to 298 s each on 16 vCPUs (AMD EPYC).", "HSE06 band edges of Cu₂HgGeS₄, at listed points and over the zone, in our DFT code (8 atoms): 17 s on 16 vCPUs (AMD EPYC).", "HSE06 band edges of Cu₂HgGeS₄ over the zone, without and with spin–orbit coupling, each started from r²SCAN, in our DFT code (8 atoms): 95 s on 16 vCPUs (Intel Xeon).", "HSE06 band edges of Bi₂S₃, at listed points and over the zone, in our DFT code (20 atoms): 26 s on 16 vCPUs (AMD EPYC).", "HSE06 band edges of Bi₂S₃ over the zone, without and with spin–orbit coupling, each started from r²SCAN, in our DFT code (20 atoms): 191 s on 16 vCPUs (Intel Xeon)."]}